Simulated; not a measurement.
{"series": "Mg clusters on bare β-Si₃N₄(0001)", "what_changes": "the number of atoms", "about": "These values are gathered from the members' own records, and the series may have further members that aren't given here. A pair of members is compared in the methods that have both. The methods disagree on it if two put it in opposite orders, each by more than any stated margin, and it's otherwise too close to tell if one is within that margin. Signs are counted likewise. A percentage is null where the mean size is within the margin. Agreement between methods doesn't show that they're right.", "quantities": [{"quantity": "heaped less flat, for the whole cluster (positive if flat is lower), in eV", "methods_and_checks": ["Slab DFT in our DFT code, on the lowest flat and heaped clusters that a search with learned potentials and DFT found. Each semilocal method relaxed those, and any hybrid's or VASP's values are single points. A positive binding is a gain. One that breaks or much stretches a bond of the slab counts as reacted, and is used only where no other was found, or where most clusters react. A cluster is heaped if an atom sits on top of others, or stands over 1.2 Å above one and clearly further from the slab, so an upright one counts. Any other is called flat, and can be tilted, puckered or even three-dimensional. Either may be a saddle. This method missed our own marks against measurements. In r²SCAN+rVV10, dimers' binding on metals had a median error of 47% (0.09 eV; always guessing the measured median gives 34%), too strong in 6 of 14, with the right sign in 10 of 11 changes over 0.1 eV. Lone atoms' binding, nearly all on metals, had a median error of 26% (0.53 eV; always guessing the measured median gives 15%), too strong in 21 of 26, with the right sign in 48 of 62 changes over 0.1 eV. Whether the flat cluster of six is the lower gave the observed wetting in 50 of 59 pairs, and wrongly said 'wets' in 9 and 'does not wet' in 0, while guessing that metals alone are wetted gets 50. No nitride, silica or passivated face was among these. The search can miss a form's lowest cluster, and the slab, its mesh or a sheet's cell can be too small. A search of twice the effort from another seed, on 25 random pairs whose surface mostly stays intact, ended over 0.1 eV lower for 8 of 129 structures and as much higher for 1 (by at most 1.2 eV, or 11% of that one's binding against free atoms). It found 6 forms that the first hadn't, and missed 3. With a denser mesh (and a metal one layer thicker) or a wider sheet, the binding per atom of 12 clusters of four against free atoms moved by at most 0.09 eV (2%). Heaped less flat moved by at most 0.11 eV (10% of its mean size), but for one case whose new search missed the lowest heap, by 2.0 eV."], "members": [{"member": "2 atoms", "note": "Its own record lists doubts.", "r²SCAN+rVV10": 3.46, "PBEsol": 3.01, "HSE06+D3(BJ)": 3.31}, {"member": "3 atoms", "note": "Its own record lists doubts.", "r²SCAN+rVV10": 1.13, "PBEsol": 0.77, "rev-vdW-DF2": 0.74}, {"member": "4 atoms", "note": "Its own record lists doubts.", "r²SCAN+rVV10": 2.12, "PBEsol": 1.65, "rev-vdW-DF2": 1.78, "HSE06+D3(BJ)": 1.75}, {"member": "5 atoms", "note": "Its flat form's atoms differ in height by 1.1 Å, so that form isn't a level layer. Its heaped form reaches 1.0 Å deeper than the flat one, into the surface or a hollow of it, and so isn't a mound on top. Its own record lists doubts.", "r²SCAN+rVV10": 1.27, "PBEsol": 1.33}, {"member": "6 atoms", "note": "Its flat form's atoms differ in height by 1.3 Å, so that form isn't a level layer. Its heaped form reaches 1.0 Å deeper than the flat one, into the surface or a hollow of it, and so isn't a mound on top. Its own record lists doubts.", "r²SCAN+rVV10": 0.9, "PBEsol": 0.89, "rev-vdW-DF2": 0.86, "HSE06+D3(BJ)": 0.96}], "agreement": {"margin": 0.05, "all methods": {"on_each_member's_sign": {"agree": 5, "disagree": 0}, "on_each_pair's_order": {"agree": 9, "disagree": 1}}, "PBEsol against r²SCAN+rVV10": {"on_each_member's_sign": {"agree": 5, "disagree": 0}, "on_each_pair's_order": {"agree": 9, "disagree": 1}, "mean_difference": -0.246, "mean_absolute_difference_as_percent_of_the_mean_size": 15.2, "mean_absolute_difference_in_changes_between_members_as_percent_of_their_mean_size": 24.5}, "HSE06+D3(BJ) against r²SCAN+rVV10": {"on_each_member's_sign": {"agree": 3, "disagree": 0}, "on_each_pair's_order": {"agree": 3, "disagree": 0}, "mean_difference": -0.153, "mean_absolute_difference_as_percent_of_the_mean_size": 9.0, "mean_absolute_difference_in_changes_between_members_as_percent_of_their_mean_size": 16.8}, "rev-vdW-DF2 against r²SCAN+rVV10": {"on_each_member's_sign": {"agree": 3, "disagree": 0}, "on_each_pair's_order": {"agree": 2, "disagree": 1}, "mean_difference": -0.257, "mean_absolute_difference_as_percent_of_the_mean_size": 18.6, "mean_absolute_difference_in_changes_between_members_as_percent_of_their_mean_size": 28.7}}}, {"quantity": "binding of the last atom, against a lone adatom, in eV", "methods_and_checks": ["Slab DFT in our DFT code, on the lowest flat and heaped clusters that a search with learned potentials and DFT found. Each semilocal method relaxed those, and any hybrid's or VASP's values are single points. A positive binding is a gain. One that breaks or much stretches a bond of the slab counts as reacted, and is used only where no other was found, or where most clusters react. A cluster is heaped if an atom sits on top of others, or stands over 1.2 Å above one and clearly further from the slab, so an upright one counts. Any other is called flat, and can be tilted, puckered or even three-dimensional. Either may be a saddle. This method missed our own marks against measurements. In r²SCAN+rVV10, dimers' binding on metals had a median error of 47% (0.09 eV; always guessing the measured median gives 34%), too strong in 6 of 14, with the right sign in 10 of 11 changes over 0.1 eV. Lone atoms' binding, nearly all on metals, had a median error of 26% (0.53 eV; always guessing the measured median gives 15%), too strong in 21 of 26, with the right sign in 48 of 62 changes over 0.1 eV. Whether the flat cluster of six is the lower gave the observed wetting in 50 of 59 pairs, and wrongly said 'wets' in 9 and 'does not wet' in 0, while guessing that metals alone are wetted gets 50. No nitride, silica or passivated face was among these. The search can miss a form's lowest cluster, and the slab, its mesh or a sheet's cell can be too small. A search of twice the effort from another seed, on 25 random pairs whose surface mostly stays intact, ended over 0.1 eV lower for 8 of 129 structures and as much higher for 1 (by at most 1.2 eV, or 11% of that one's binding against free atoms). It found 6 forms that the first hadn't, and missed 3. With a denser mesh (and a metal one layer thicker) or a wider sheet, the binding per atom of 12 clusters of four against free atoms moved by at most 0.09 eV (2%). Heaped less flat moved by at most 0.11 eV (10% of its mean size), but for one case whose new search missed the lowest heap, by 2.0 eV."], "members": [{"member": "2 atoms", "note": "Its own record lists doubts.", "r²SCAN+rVV10": -0.23, "PBEsol": 0.05, "rev-vdW-DF2": 0.15, "HSE06+D3(BJ)": -0.08}, {"member": "3 atoms", "note": "Its own record lists doubts.", "r²SCAN+rVV10": -0.31, "PBEsol": -0.04, "rev-vdW-DF2": 0.02}, {"member": "4 atoms", "note": "Its own record lists doubts.", "r²SCAN+rVV10": -0.14, "PBEsol": 0.11, "rev-vdW-DF2": 0.2}, {"member": "5 atoms", "note": "Its flat form's atoms differ in height by 1.1 Å, so that form isn't a level layer. Its heaped form reaches 1.0 Å deeper than the flat one, into the surface or a hollow of it, and so isn't a mound on top. Its own record lists doubts.", "r²SCAN+rVV10": -1.24, "PBEsol": -0.65, "rev-vdW-DF2": -0.6}, {"member": "6 atoms", "note": "Its flat form's atoms differ in height by 1.3 Å, so that form isn't a level layer. Its heaped form reaches 1.0 Å deeper than the flat one, into the surface or a hollow of it, and so isn't a mound on top. Its own record lists doubts.", "r²SCAN+rVV10": -0.85, "PBEsol": -0.74, "rev-vdW-DF2": -0.73}], "agreement": {"margin": 0.05, "all methods": {"on_each_member's_sign": {"agree": 2, "disagree": 2, "too_close_to_tell": 1}, "on_each_pair's_order": {"agree": 8, "disagree": 1, "too_close_to_tell": 1}}, "PBEsol against r²SCAN+rVV10": {"on_each_member's_sign": {"agree": 2, "disagree": 1, "too_close_to_tell": 2}, "on_each_pair's_order": {"agree": 9, "disagree": 1}, "mean_difference": 0.3, "mean_absolute_difference_as_percent_of_the_mean_size": 54.2, "mean_absolute_difference_in_changes_between_members_as_percent_of_their_mean_size": 35.1}, "rev-vdW-DF2 against r²SCAN+rVV10": {"on_each_member's_sign": {"agree": 2, "disagree": 2, "too_close_to_tell": 1}, "on_each_pair's_order": {"agree": 8, "disagree": 1, "too_close_to_tell": 1}, "mean_difference": 0.362, "mean_absolute_difference_as_percent_of_the_mean_size": 65.3, "mean_absolute_difference_in_changes_between_members_as_percent_of_their_mean_size": 38.7}}}, {"quantity": "energy per atom over the bulk metal, in eV", "methods_and_checks": ["Slab DFT in our DFT code, on the lowest flat and heaped clusters that a search with learned potentials and DFT found. Each semilocal method relaxed those, and any hybrid's or VASP's values are single points. A positive binding is a gain. One that breaks or much stretches a bond of the slab counts as reacted, and is used only where no other was found, or where most clusters react. A cluster is heaped if an atom sits on top of others, or stands over 1.2 Å above one and clearly further from the slab, so an upright one counts. Any other is called flat, and can be tilted, puckered or even three-dimensional. Either may be a saddle. This method missed our own marks against measurements. In r²SCAN+rVV10, dimers' binding on metals had a median error of 47% (0.09 eV; always guessing the measured median gives 34%), too strong in 6 of 14, with the right sign in 10 of 11 changes over 0.1 eV. Lone atoms' binding, nearly all on metals, had a median error of 26% (0.53 eV; always guessing the measured median gives 15%), too strong in 21 of 26, with the right sign in 48 of 62 changes over 0.1 eV. Whether the flat cluster of six is the lower gave the observed wetting in 50 of 59 pairs, and wrongly said 'wets' in 9 and 'does not wet' in 0, while guessing that metals alone are wetted gets 50. No nitride, silica or passivated face was among these. The search can miss a form's lowest cluster, and the slab, its mesh or a sheet's cell can be too small. A search of twice the effort from another seed, on 25 random pairs whose surface mostly stays intact, ended over 0.1 eV lower for 8 of 129 structures and as much higher for 1 (by at most 1.2 eV, or 11% of that one's binding against free atoms). It found 6 forms that the first hadn't, and missed 3. With a denser mesh (and a metal one layer thicker) or a wider sheet, the binding per atom of 12 clusters of four against free atoms moved by at most 0.09 eV (2%). Heaped less flat moved by at most 0.11 eV (10% of its mean size), but for one case whose new search missed the lowest heap, by 2.0 eV."], "members": [{"member": "2 atoms", "note": "Its own record lists doubts.", "r²SCAN+rVV10": -1.69, "PBEsol": -1.46, "rev-vdW-DF2": -1.57}, {"member": "3 atoms", "note": "Its own record lists doubts.", "r²SCAN+rVV10": -1.63, "PBEsol": -1.44, "rev-vdW-DF2": -1.56}, {"member": "4 atoms", "note": "Its own record lists doubts.", "r²SCAN+rVV10": -1.63, "PBEsol": -1.46, "rev-vdW-DF2": -1.59}, {"member": "5 atoms", "note": "Its flat form's atoms differ in height by 1.1 Å, so that form isn't a level layer. Its heaped form reaches 1.0 Å deeper than the flat one, into the surface or a hollow of it, and so isn't a mound on top. Its own record lists doubts.", "r²SCAN+rVV10": -1.42, "PBEsol": -1.33, "rev-vdW-DF2": -1.45}, {"member": "6 atoms", "note": "Its flat form's atoms differ in height by 1.3 Å, so that form isn't a level layer. Its heaped form reaches 1.0 Å deeper than the flat one, into the surface or a hollow of it, and so isn't a mound on top. Its own record lists doubts.", "r²SCAN+rVV10": -1.34, "PBEsol": -1.22, "rev-vdW-DF2": -1.34}], "agreement": {"margin": 0.04, "all methods": {"on_each_member's_sign": {"agree": 5, "disagree": 0}, "on_each_pair's_order": {"agree": 7, "disagree": 0, "too_close_to_tell": 3}}, "PBEsol against r²SCAN+rVV10": {"on_each_member's_sign": {"agree": 5, "disagree": 0}, "on_each_pair's_order": {"agree": 7, "disagree": 0, "too_close_to_tell": 3}, "mean_difference": 0.16, "mean_absolute_difference_as_percent_of_the_mean_size": 10.4, "mean_absolute_difference_in_changes_between_members_as_percent_of_their_mean_size": 38.5}, "rev-vdW-DF2 against r²SCAN+rVV10": {"on_each_member's_sign": {"agree": 5, "disagree": 0}, "on_each_pair's_order": {"agree": 7, "disagree": 0, "too_close_to_tell": 3}, "mean_difference": 0.04, "mean_absolute_difference_as_percent_of_the_mean_size": 3.4, "mean_absolute_difference_in_changes_between_members_as_percent_of_their_mean_size": 40.7}}}]}